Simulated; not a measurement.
{"formula": "Mg3Rh2Al7", "space_group": "C2/c", "property": "Bader charges", "method": {"name": "r²SCAN, with Bader's analysis of the density", "program": "our DFT code", "known_error": "In our tests on over 100 crystals, our DFT code's and VASP's mean charges of an element differed by 0.01 e in the median, and by about 0.3 e at most, in perchlorates, where our DFT code's match a calculation with all the electrons."}, "notes": ["Sites are numbered by element in the order of the structure's list, and are given only where an element's atoms differ by 0.05 e or more.", "A Bader charge is not an oxidation state: in a salt it's usually smaller, and in an alloy it also counts how the atoms share the space.", "Our own script averages the atoms' charges, and gives any maximum of the density on a bond between two like atoms of a non-metal or metalloid to those atoms.", "Electrons between the atoms, as in an electride, count as an atom's unless the density has a maximum there."], "values": {"mean_charges_e": {"Mg": 1.56, "Rh": -4.36, "Al": 0.58}, "charges_of_unlike_sites_e": {"Al1": 1.37, "Al2": 0.59, "Al3": 0.62, "Al4": 0.12}, "mean_basin_volumes_Å3": {"Mg": 6.7, "Rh": 38.6, "Al": 16.5}}, "structure": {"cell": {"a": 9.269, "b": 9.481, "c": 9.71, "beta": 93.78}, "sites": [["Mg", "4e", 0, 0.1429, 0.25], ["Mg", "8f", 0.1998, 0.442, 0.3073], ["Rh", "8f", 0.2459, 0.2773, 0.8489], ["Al", "4e", 0, 0.7606, 0.25], ["Al", "8f", 0.0733, 0.3764, 0.0158], ["Al", "8f", 0.1189, 0.0743, 0.9708], ["Al", "8f", 0.2138, 0.3416, 0.5968]], "relaxed_in": "r²SCAN", "starting_structure": "a guess, made by putting other elements into a known structure and scaling its cell"}, "ground_state": {"method": "r²SCAN", "program": "our DFT code", "energy_above_hull_meV_per_atom": 33, "magnetic_order": "none"}, "run_times": {"this_property": ["Our DFT code, r²SCAN single point with Bader charges (24 atoms, 216 k-points): 34 s on 16 vCPUs (AMD EPYC)."]}}